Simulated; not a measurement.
{"property": "nucleation of a metal on a surface: a small cluster, flat against heaped", "metal": "Sb", "atoms": 6, "substrate": "W(110)", "series": ["Sb clusters on W(110), by the number of atoms", "Clusters of 6 atoms on W(110), by the metal", "Clusters of 6 Sb atoms, by the substrate"], "slab": "The slab was cut from the bulk crystal, and its lowest 48 atoms are held. Its cell has 96 atoms.", "method": "Plane-wave PAW DFT, with a dipole correction, a 3×3 k-mesh and 0.15 eV of Gaussian smearing, from which the energies are extrapolated to none. r²SCAN+rVV10 (cutoff 450 eV) chose the structures. RPBE (420 eV) and PBEsol (420 eV) relaxed those again wherever they give a value, with no wider search. Each of these has its own lattice constant. In the DFT code each final energy had a search for lower electronic states with collinear spins, which doesn't try every magnetic order. There is no spin–orbit, zero-point or thermal term, and no vibrations were calculated. The free atom is in each method's lowest state, which needn't be the real atom's.", "search": "The learned potentials PET-MAD-S v1.6.0 and PET-OMat-S v1.0.0 (with D3) relaxed 280 random, grown and altered starts, and any that split or came within 4.3 Å of its periodic image was dropped. r²SCAN+rVV10 at 450 eV on a 2×2 k-mesh shifted off Γ began to relax 14 of their low structures, and went on with 7, of which 2 had the full settings. A potential also chose some of the relaxations' steps, but every structure here ends on DFT's own forces (at most 0.06 eV/Å, or 0.08 in the other relaxed methods).", "definitions": "A cluster is heaped if an atom sits on top of others, or stands over 1.2 Å above one and clearly further from the slab, so an upright one counts. Any other is called flat, and can be tilted, puckered or even three-dimensional. Either may be a saddle. One under which a bond of the slab has parted counts apart, as reacted. Reactions, alloying and defects weren't searched for. But for their difference, the energies are of the lower of flat and heaped, and a positive binding is a gain.", "known_errors": "This method missed our own marks against measurements. In r²SCAN+rVV10, dimers' binding on metals had a median error of 47% (0.09 eV; always guessing the measured median gives 34%), too strong in 6 of 14, with the right sign in 10 of 11 changes over 0.1 eV. Lone atoms' binding, nearly all on metals, had a median error of 26% (0.53 eV; always guessing the measured median gives 15%), too strong in 21 of 26, with the right sign in 48 of 62 changes over 0.1 eV. Whether the flat cluster of six is the lower gave the observed wetting in 50 of 59 pairs, and wrongly said 'wets' in 9 and 'does not wet' in 0, while guessing that metals alone are wetted gets 50. No nitride, silica or passivated face was among these. A search of twice the effort from another seed, on 25 random pairs of this sort, ended over 0.1 eV lower for 8 of 129 structures and as much higher for 1 (by at most 1.2 eV, or 11% of that one's binding against free atoms). It found 6 forms that the first hadn't, and missed 3. With a denser mesh (and a metal one layer thicker) or a wider sheet, the binding per atom of 12 clusters of four against free atoms moved by at most 0.09 eV (2%). Heaped less flat moved by at most 0.11 eV (10% of its mean size), but for one case whose new search missed the lowest heap, by 2.0 eV.", "doubts": ["Some of these results are doubtful; see the notes after them."], "energies_eV": {"binding per atom, against lone adatoms": {"r²SCAN+rVV10": -0.18, "RPBE": -0.17, "PBEsol": -0.12}, "binding of the last atom, against a lone adatom": {"r²SCAN+rVV10": -0.1, "RPBE": -0.1, "PBEsol": -0.03}, "binding per atom, against free atoms": {"r²SCAN+rVV10": 4.76, "RPBE": 4.0, "PBEsol": 4.93}, "binding against two clusters, of 4 and 2 atoms": {"r²SCAN+rVV10": -0.04, "RPBE": -0.04, "PBEsol": 0.09}, "binding against two clusters, of 3 and 3 atoms": {"r²SCAN+rVV10": -0.04, "RPBE": -0.04, "PBEsol": 0.08}}, "agreement_on_the_sign": {"binding per atom, against lone adatoms": "all 3 methods agree"}, "forms_not_found": {"heaped": "Of the heaped structures that r²SCAN+rVV10 followed, 4 became flat."}, "structures_in_r²SCAN+rVV10": {"surface_cell_ang": [[10.95, -7.74], [7.3, 10.33]], "flat": {"shape": "planar", "raised_atoms": 0, "distances_between_neighbours_ang": [3.32, 3.32, 3.37, 3.38, 3.39, 3.55], "each_atom's_nearest_in_the_slab_ang": ["W 2.81, W 2.81, W 2.85", "W 2.71, W 2.76, W 3.01", "W 2.71, W 2.76, W 3.01", "W 2.68, W 2.80", "W 2.79, W 2.84, W 2.84", "W 2.68, W 2.80"], "heights_over_the_clean_slab's_highest_atom_but_H_ang": [2.29, 2.19, 2.19, 2.24, 2.32, 2.24], "largest_move_of_a_slab_atom_but_H_ang": 0.11, "bader_charge_e": -1.35, "atoms'_Hirshfeld_moments_muB": [0.0, 0.0, 0.0, 0.0, 0.0, 0.0], "moment_of_the_cell_muB": 0.0, "work_function_eV": 4.81, "binding_within_the_cluster_lifted_off_and_frozen_eV": 5.12, "binding_of_that_frozen_cluster_to_the_slab_eV": 23.42, "distance_to_its_periodic_image_ang": 6.1, "atoms_from_its_middle_ang": ["Sb 2.00 -1.42 0.05", "Sb 0.60 -4.42 -0.06", "Sb 4.37 0.91 -0.06", "Sb -2.08 3.64 -0.01", "Sb -0.76 0.54 0.08", "Sb -4.13 0.75 -0.01"], "nearest_slab_atoms_ang": ["W -4.96 -0.47 -2.25", "W -1.21 4.83 -2.25", "W -0.39 -5.63 -2.26", "W 5.18 2.25 -2.26", "W 3.30 -0.41 -2.24", "W 1.48 -2.97 -2.24", "W 0.56 -0.40 -2.19", "W -3.10 2.19 -2.18", "W -0.30 2.24 -2.15", "W -2.21 -0.46 -2.15", "W 6.06 -0.40 -2.17", "W 2.40 -5.58 -2.17", "W -5.84 2.18 -2.19", "W -4.00 4.78 -2.19", "W -1.28 -3.01 -2.19", "W 2.42 2.21 -2.19"]}}, "lone_adatom": {"binding_against_the_free_atom_eV": {"r²SCAN+rVV10": 4.93, "RPBE": 4.17, "PBEsol": 5.05}, "in_r²SCAN+rVV10": {"each_atom's_nearest_in_the_slab_ang": ["W 2.71, W 2.71, W 3.06, W 3.06"], "heights_over_the_clean_slab's_highest_atom_but_H_ang": [2.16], "largest_move_of_a_slab_atom_but_H_ang": 0.09, "bader_charge_e": -0.35, "atoms'_Hirshfeld_moments_muB": [0.0], "moment_of_the_cell_muB": 0.0, "work_function_eV": 4.94}}, "free_atom's_unpaired_electrons": {"r²SCAN+rVV10": 3.0, "RPBE": 3.0, "PBEsol": 3.0}, "clean_slab_in_r²SCAN+rVV10": {"work_function_eV": 4.98}, "other_runs": "Those of the lone adatom, the clean slab and the other references are in this pair's record of two atoms, and each smaller cluster's in its own.", "notes_on_the_results": {"doubts": ["With 4 Sb a learned potential gave a lower structure that came too near its periodic image, such as an endless chain, so a larger cell may hold a lower and longer shape."]}, "run_times": ["search for a cluster's structures on the learned potential PET-MAD-S v1.6.0 (102 atoms): 853 s on 8 vCPUs (AMD EPYC).", "search for a cluster's structures on the learned potential PET-OMat-S v1.0.0 (102 atoms): 550 s on 8 vCPUs (Intel Xeon).", "r²SCAN+rVV10 points of a first look at a cluster (first steps chosen on PET-MAD-S v1.6.0, corrected to them), in the DFT code, 8 runs (102 atoms): 138 to 468 s each on 8 vCPUs (AMD EPYC, AMD EPYC 9755, Intel Xeon).", "r²SCAN+rVV10 points of a first look at a cluster (first steps chosen on PET-OMat-S v1.0.0, corrected to them), in the DFT code, 6 runs (102 atoms): 147 to 562 s each on 8 vCPUs (AMD EPYC, AMD EPYC 9755, Intel Xeon).", "r²SCAN+rVV10 points that relax a cluster (first steps chosen on PET-MAD-S v1.6.0, corrected to them), in the DFT code, 2 runs (102 atoms): 699 to 1,251 s each on 8 vCPUs (AMD EPYC 9755, Intel Xeon).", "r²SCAN+rVV10 points that relax a cluster, with the search for lower states (first steps chosen on PET-MAD-S v1.6.0, corrected to them), in the DFT code (102 atoms): 1,017 s on 32 vCPUs (Intel Xeon).", "r²SCAN+rVV10 points that relax a cluster, with the search for lower states (first steps chosen on PET-OMat-S v1.0.0, corrected to them), in the DFT code (102 atoms): 1,284 s on 32 vCPUs (AMD EPYC 9755).", "r²SCAN+rVV10 points that relax a cluster (first steps chosen on PET-OMat-S v1.0.0, corrected to them), in the DFT code, 2 runs (102 atoms): 1,466 to 5,438 s each on 8 vCPUs (AMD EPYC, Intel Xeon).", "RPBE points that relax a cluster, with the search for lower states (first steps chosen on PET-MAD-S v1.6.0, corrected to them), in the DFT code (102 atoms): 593 s on 32 vCPUs (AMD EPYC 9755).", "PBEsol points that relax a cluster, with the search for lower states (first steps chosen on PET-MAD-S v1.6.0, corrected to them), in the DFT code (102 atoms): 312 s on 32 vCPUs (AMD EPYC 9755).", "r²SCAN+rVV10 single points of a cluster lifted off its slab, with the search for lower states, in the DFT code (6 atoms): 233 s on 8 vCPUs (AMD EPYC 9755)."]}